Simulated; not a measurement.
{"series": "Adsorption of SiH2I2 on bare oxides", "what_changes": "the oxide", "about": "These values are gathered from the members' own records, and the series may have further members that aren't given here. A pair of members is compared in the methods that have both. The methods disagree on it if two put it in opposite orders, each by more than any stated margin, and it's otherwise too close to tell if one is within that margin. Signs are counted likewise. A percentage is null where the mean size is within the margin. Agreement between methods doesn't show that they're right.", "quantities": [{"quantity": "adsorption energy, in eV", "methods_and_checks": ["Plane-wave PAW DFT, with one adsorbate in a periodic slab's cell. A learned potential proposed the poses, r²SCAN+rVV10 relaxed the best, and the other functionals took its lowest structure, which they relaxed again on metals and left as it was elsewhere, so another form may be lower in them. Each value is for the lowest structure found in which the adsorbate stays whole, counted from the clean slab and the free adsorbate, and is negative for binding. A member that reacted in every start, or in effect in its lowest structure, is missing. Reactions weren't searched for and no barrier was calculated, so a member with no remark on a lower product may be only metastable too. Members can also differ in their cell, as each one's coverage shows, and unlike surfaces in their slab's thickness and in how fully they're ended."], "members": [{"member": "bare MgO(100)", "note": "0.7 per nm²; Si bonded to the surface's O at 1.69 Å; its class is unchecked against measurements", "r²SCAN+rVV10": -1.47, "rev-vdW-DF2": -1.14, "RPBE-D3": -1.47, "HSE06-D3": -2.0, "ωB97M-V": -1.45}, {"member": "bare α-Al₂O₃(0001)", "note": "0.7 per nm²; Si bonded to the surface's O at 1.69 Å; the search also met a lower product of a reaction, at -5.33 eV in r²SCAN+rVV10; its class is unchecked against measurements", "r²SCAN+rVV10": -1.43, "rev-vdW-DF2": -1.27, "RPBE-D3": -1.36, "HSE06-D3": -1.67, "ωB97M-V": -1.3}, {"member": "bare α-quartz SiO₂(0001), closed by siloxane bridges", "note": "0.7 per nm²; no bond to the surface; its class is unchecked against measurements", "r²SCAN+rVV10": -0.31, "rev-vdW-DF2": -0.29, "RPBE-D3": -0.36, "HSE06-D3": -0.47, "ωB97M-V": -0.36}, {"member": "bare anatase TiO₂(101)", "note": "0.9 per nm²; I bonded to the surface's Ti at 3.27 Å; the search also met a lower product of a reaction, at -1.65 eV in r²SCAN+rVV10; its class is unchecked against measurements", "r²SCAN+rVV10": -0.89, "rev-vdW-DF2": -0.73, "RPBE-D3": -0.76, "HSE06-D3": -1.19, "ωB97M-V": -0.97}, {"member": "bare Cu₂O(111)", "note": "0.8 per nm²; I bonded to the surface's Cu at 2.42 Å, with 1 I–Si bond much stretched; counted from a metastable form of the clean slab; its class is unchecked against measurements; its own record has a doubt. ", "r²SCAN+rVV10": -3.09, "rev-vdW-DF2": -2.72, "RPBE-D3": -2.83, "HSE06-D3": -3.61, "ωB97M-V": -3.32}, {"member": "bare wurtzite ZnO(10-10)", "note": "0.7 per nm²; I bonded to the surface's Zn at 2.87 Å; the search also met a lower product of a reaction, at -3.29 eV in r²SCAN+rVV10; its class is unchecked against measurements", "r²SCAN+rVV10": -1.1, "rev-vdW-DF2": -0.93, "RPBE-D3": -0.97, "HSE06-D3": -1.26, "ωB97M-V": -1.07}, {"member": "bare β-Ga₂O₃(010)", "note": "0.7 per nm²; Si bonded to the surface's O at 1.65 Å, with 1 I–Si bond much stretched; counted from a metastable form of the clean slab; the search also met a lower product of a reaction, at -5.10 eV in r²SCAN+rVV10; its class is unchecked against measurements; its own record has a doubt", "r²SCAN+rVV10": -1.98, "rev-vdW-DF2": -1.65, "RPBE-D3": -1.41, "HSE06-D3": -2.18, "ωB97M-V": -2.01}, {"member": "bare bixbyite Y₂O₃(111)", "note": "0.5 per nm²; I bonded to the surface's Y at 3.47 Å; the search also met a lower product of a reaction, at -4.40 eV in r²SCAN+rVV10; its class is unchecked against measurements", "r²SCAN+rVV10": -0.95, "rev-vdW-DF2": -0.82, "RPBE-D3": -0.8, "HSE06-D3": -1.25, "ωB97M-V": -1.03}, {"member": "bare monoclinic ZrO₂(-111)", "note": "0.8 per nm²; I bonded to the surface's Zr at 3.01 Å, with 1 I–Si bond much stretched; the search also met a lower product of a reaction, at -2.89 eV in r²SCAN+rVV10; its class is unchecked against measurements; its own record has a doubt", "r²SCAN+rVV10": -1.95, "rev-vdW-DF2": -1.57, "RPBE-D3": -1.48, "HSE06-D3": -2.39, "ωB97M-V": -2.12}, {"member": "bare bixbyite In₂O₃(111)", "note": "0.6 per nm²; Si bonded to the surface's O at 1.71 Å; the search also met a lower product of a reaction, at -3.82 eV in r²SCAN+rVV10; its class is unchecked against measurements", "r²SCAN+rVV10": -1.15, "rev-vdW-DF2": -0.78, "RPBE-D3": -0.67, "HSE06-D3": -1.42, "ωB97M-V": -1.05}, {"member": "bare hexagonal La₂O₃(0001)", "note": "0.8 per nm²; I bonded to the surface's La at 3.40 Å; the search also met a lower product of a reaction, at -2.78 eV in r²SCAN+rVV10; its class is unchecked against measurements", "r²SCAN+rVV10": -1.44, "rev-vdW-DF2": -1.14, "RPBE-D3": -1.01, "HSE06-D3": -1.92, "ωB97M-V": -1.44}], "agreement": {"margin": 0.05, "all methods": {"on_each_member's_sign": {"agree": 11, "disagree": 0}, "on_each_pair's_order": {"agree": 42, "disagree": 7, "too_close_to_tell": 6}}, "rev-vdW-DF2 against r²SCAN+rVV10": {"on_each_member's_sign": {"agree": 11, "disagree": 0}, "on_each_pair's_order": {"agree": 48, "disagree": 0, "too_close_to_tell": 7}, "mean_difference": 0.247, "mean_absolute_difference_as_percent_of_the_mean_size": 17.3, "mean_absolute_difference_in_changes_between_members_as_percent_of_their_mean_size": 17.5}, "RPBE-D3 against r²SCAN+rVV10": {"on_each_member's_sign": {"agree": 11, "disagree": 0}, "on_each_pair's_order": {"agree": 43, "disagree": 3, "too_close_to_tell": 9}, "mean_difference": 0.24, "mean_absolute_difference_as_percent_of_the_mean_size": 17.4, "mean_absolute_difference_in_changes_between_members_as_percent_of_their_mean_size": 31.2}, "HSE06-D3 against r²SCAN+rVV10": {"on_each_member's_sign": {"agree": 11, "disagree": 0}, "on_each_pair's_order": {"agree": 49, "disagree": 0, "too_close_to_tell": 6}, "mean_difference": -0.327, "mean_absolute_difference_as_percent_of_the_mean_size": 22.8, "mean_absolute_difference_in_changes_between_members_as_percent_of_their_mean_size": 20.5}, "ωB97M-V against r²SCAN+rVV10": {"on_each_member's_sign": {"agree": 11, "disagree": 0}, "on_each_pair's_order": {"agree": 48, "disagree": 0, "too_close_to_tell": 7}, "mean_difference": -0.0327, "mean_absolute_difference_as_percent_of_the_mean_size": 5.8, "mean_absolute_difference_in_changes_between_members_as_percent_of_their_mean_size": 15.5}}}]}